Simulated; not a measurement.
{"material": "P2₁/m MoTe₂(001) on C2/m In₂Si₂O₇(010)", "family": "metals on semiconductors and insulators", "design": {"substrate": "In2Si2O7", "film": "MoTe2 P2_1/m", "fit": 1}, "method": "One abrupt interface between two stoichiometric slabs in vacuum, at 0 K, with the film strained to the substrate. Indices are on the axes of each space group's standard setting. Each crystal was relaxed beforehand in r²SCAN+rVV10 in VASP. The learned potential PET-MAD ranked its faces and endings, and with D3 chose the arrangement, and but for magnetic metals and some other magnets set the film's thinning and inner displacements and each slab's far face, which DFT holds as they are. r²SCAN+rVV10 in our DFT code (PAW, 480 eV, dipole correction) relaxed up to 6 Å on each side of the interface, and the same atoms of each slab alone, for up to three pairs of endings. The values are those of the pair with the highest work of separation less the cost of its two cuts, which is the potential's less what the bare slabs gain in DFT. Band edges are those of the unstrained bulk crystals in HSE06, plus any spin–orbit shift from r²SCAN in VASP, lined up by the atoms' potentials in each slab's middle, and followed to the interface along any field there.", "check_against_measurements": {"summary": "The barriers were compared with published measurements on 249 pairs, whatever face was measured and with a pair's two barriers related by its measured gap, and were 0.45 eV off for electrons and 0.53 for holes (root mean square), with the largest misses on wide gaps. Their differences between two substrates under one metal beat predicting none, though for electrons only narrowly without the gaps of over 5 eV, but those between two metals on one substrate didn't: they were 0.44 eV off against 0.38, though 70% of those measured at 0.2 eV or more had the right sign. The works were compared with those of 62 pairs, mostly from liquid drops on ceramics or glass and then raised by 28% (the median by which the solid metals' calculated surface energies exceed their liquids' measured surface tensions), and were 0.76 J/m² too high on average, most of all on nitrides, SiC and diamond, and their differences were worse than predicting none (1.04 against 0.54 J/m²). The dipole is unchecked. Where two metals' barriers were calculated to differ by 0.65 eV or more, the measured difference was typically a third of that, so a ranking of metals is the calculation's, and may not hold in real contacts. The 25 electron barriers that were calculated at 0.6 eV or less, with 1.5 eV or more for holes, were 0.5 eV too low on average. About a fifth of the library was added after this comparison: most of its magnets, ordered alloys and semimetals, every crystal of over 24 atoms, and those with Pr, Nd or a noble gas. Eleven electron barriers with those metals, seven of them Cr's, were then 0.77 eV off, or 0.43 without Cr on BN, which was 2.2 eV too low. Three more were stopped unfinished.", "properties": {"electron barrier": {"bar": "missed, with an error in a change of substrate of 0.63 eV, against a bar of 0.40 and 1.31 for predicting no change", "least_change_taken_as_resolved": "0.65 eV"}, "hole barrier": {"bar": "missed, with an error in a change of substrate of 0.80 eV, against a bar of 0.40 and 1.71 for predicting no change", "least_change_taken_as_resolved": "0.8 eV"}}, "failed": {"a barrier's change between two metals on one substrate": "an error of 0.44 eV, against a bar of 0.40 and 0.38 for predicting no change", "work of separation": "an error in a change of 1.04 J/m², against a bar of 0.45 and 0.54 for predicting no change"}}, "known_limit": "Against measurements of liquid metals on crystals with a gap, this method's works of separation did worse than predicting no change. They are those of ideal, clean faces, and can be many times the measured ones, above all on diamond, SiC and nitrides.", "warnings": ["Nothing tests how far the two crystals would react in time, or whether this interface could be grown. Other faces, endings or oxygen contents can give very different values."], "caution": "Some of these results are doubtful; see the notes after them.", "substrate": {"formula": "In2Si2O7", "space_group": "C2/m", "lattice_lengths_A": [6.643, 8.621, 4.704], "face": "(010)", "cells_in_the_ending": 1, "outer_planes_before_relaxing": "In, O₂ at 0.3 Å, Si₂O₃ at 1.7 Å", "on_the_relaxed_bare_face": "each element's outermost atom lies at a depth of 0.0 Å for O, 0.1 Å for In and 1.4 Å for Si", "hse06_gap_eV": 4.78, "r2scan_rvv10_gap_without_spin_orbit_coupling_eV": 3.6, "spin_orbit_coupling_included": true, "bare_ionisation_energy_eV": 7.87, "bare_electron_affinity_eV": 3.09}, "film": {"formula": "MoTe2", "space_group": "P2_1/m", "lattice_lengths_A": [6.331, 3.497, 14.167], "face": "(001)", "cells_in_the_ending": 1, "outer_planes_before_relaxing": "Te, Te at 0.6 Å, Mo₂ at 2.1 Å", "on_the_relaxed_bare_face": "each element's outermost atom lies at a depth of 0.0 Å for Te and 1.9 Å for Mo", "note": "The lattice lengths are the unstrained crystal's, and the bare levels the strained film's.", "bare_work_function_eV": 4.72}, "fit": "4 cells of MoTe₂(001) on 3 of In₂Si₂O₇(010), with [110] along [101], in 91.4 Å² and 213 atoms; the film is strained by +4.1% and −0.8% in the plane and −2.0% along its normal", "values": {"electron_barrier_eV": 2.49, "hole_barrier_eV": 2.29, "work_of_separation_J_per_m2": 0.76, "shortest_distance_across_A": 2.79, "interface_dipole_eV": -0.86}, "standard_errors": {"electron_barrier_eV": 0.01, "hole_barrier_eV": 0.01, "interface_dipole_eV": 0.01}, "definitions": {"electron_barrier_eV": "The substrate's conduction edge less the Fermi level.", "hole_barrier_eV": "The Fermi level less the substrate's valence edge.", "work_of_separation_J_per_m2": "The energy to part the interface into two relaxed slabs, with the film still strained.", "shortest_distance_across_A": "The shortest distance between an atom of the substrate and one of the film.", "interface_dipole_eV": "How far joining raises the film's levels against the substrate's, from where a common vacuum level puts them.", "standard_errors": "Rough allowances for tied endings, a field in a slab, charge in r²SCAN's bands or a semimetal's gap on the k-mesh. They aren't statistical, and leave out the method's own error."}, "search": ["the learned potential PET-MAD, with D3's dispersion, relaxed 32 placings of 2 pairs of endings, and has a work of separation of 0.76 J/m² for this one", "In₂Si₂O₇ ends, before relaxing and in one cell of its face, in In, O₂ at 0.3 Å, Si₂O₃ at 1.7 Å", "MoTe₂ ends, before relaxing and in one cell of its face, in Te, Te at 0.6 Å, Mo₂ at 2.1 Å"], "other_endings": ["in the same DFT with MoTe₂ ending in another arrangement of the same planes, which ranks 0.00 J/m² behind: electron barrier 2.51 eV, hole barrier 2.26 eV, dipole −0.88 eV and work of separation 0.76 J/m², with a bare work function of 4.72 eV for MoTe₂ and Te–O nearest across (its joined cell's furthest atom, of O, moved 0.31 Å)", "another pair of endings ties with the first, in this ranking or in the potential's alone, so its values could have come first"], "bonding": "shortest distance across 2.79 Å (Te–O, the film's atom first); contacts within 1.17 times their covalent radii and 0.7 Å of both atoms' shortest: Te–In 3.3 per nm² at 2.85–2.97 Å", "structure": {"cell_A": [[3.236, 6.479, 0.0], [-10.877, 6.479, 0.0], [0.0, 0.0, 48.0]], "symbols": "In O O Si Si O O O O O In In O O Si Si O O O O O In In O O Si Si O O O O O In In O O Si Si O O O O O In In O O Si Si O O O O O In In O O Si Si O O O O O In In O O Si Si O O O O O In In O O Si Si O O O O O In In O O Si Si O O O O O In In O O Si Si O O O O O In In O O Si Si O O O O O In In O O Si Si O O O O O In In O O Si Si O O O O O In In O O Si Si O O O O O In In O O Si Si O O O O O In Te Te Mo Mo Te Te Te Te Mo Mo Te Te Te Te Mo Mo Te Te Te Te Mo Mo Te Te Te Te Mo Mo Te Te Te Te Mo Mo Te Te Te Te Mo Mo Te Te Te Te Mo Mo Te Te", "substrate_atoms": 165, "positions_from_the_learned_potential_A": [[-6.91, 9.72, 7.5], [-5.46, 8.28, 7.39], [-6.89, 4.68, 7.39], [-7.73, 5.08, 8.74], [-4.62, 7.88, 8.74], [-3.82, 6.48, 8.49], [-5.73, 10.52, 9.02], [-3.38, 8.92, 9.02], [-6.81, 5.06, 10.1], [-5.54, 7.9, 10.1], [-6.91, 9.72, 10.59], [-1.47, 6.48, 11.51], [-6.24, 11.24, 11.86], [-2.87, 8.19, 11.86], [-3.81, 8.29, 13.19], [-5.3, 11.15, 13.19], [-4.55, 9.72, 13.19], [-5.0, 7.19, 13.19], [-7.34, 5.77, 13.19], [-2.89, 8.19, 14.54], [-6.22, 11.24, 14.54], [-1.47, 6.48, 14.85], [-6.91, 9.72, 15.84], [-5.49, 8.0, 16.16], [-6.86, 4.96, 16.16], [-7.78, 5.05, 17.5], [-4.57, 7.91, 17.5], [-3.82, 6.48, 17.5], [-5.74, 10.43, 17.5], [-3.37, 9.01, 17.5], [-6.86, 4.96, 18.85], [-5.49, 8.0, 18.85], [-6.91, 9.72, 19.16], [-1.47, 6.48, 20.15], [-6.22, 11.24, 20.47], [-2.89, 8.19, 20.47], [-3.81, 8.29, 21.81], [-5.3, 11.15, 21.81], [-4.55, 9.72, 21.81], [-5.0, 7.19, 21.81], [-7.34, 5.77, 21.81], [-2.89, 8.19, 23.15], [-6.23, 11.24, 23.15], [-1.47, 6.48, 23.49], [-2.21, 9.72, 24.43], [-5.51, 7.94, 24.87], [-6.83, 5.02, 24.87], [-7.73, 5.05, 26.24], [-4.6, 7.9, 26.23], [-8.48, 6.48, 26.44], [-5.75, 10.51, 26.04], [-3.35, 8.93, 26.05], [-6.88, 4.72, 27.58], [-5.45, 8.25, 27.58], [-5.39, 3.22, 27.61], [-0.74, 3.24, 7.5], [0.71, 1.8, 7.39], [-8.36, 11.16, 7.39], [1.68, 5.08, 8.74], [-9.32, 7.88, 8.74], [-8.52, 6.48, 8.49], [0.44, 4.04, 9.02], [-8.09, 8.92, 9.02], [-8.28, 11.54, 10.1], [0.63, 1.42, 10.1], [-0.74, 3.24, 10.59], [-6.17, 6.48, 11.51], [-0.07, 4.77, 11.86], [-7.58, 8.19, 11.86], [-8.51, 8.29, 13.19], [0.87, 4.67, 13.19], [1.62, 3.24, 13.19], [-9.71, 7.19, 13.19], [2.07, 5.77, 13.19], [-7.59, 8.19, 14.54], [-0.05, 4.76, 14.54], [-6.17, 6.48, 14.85], [-0.73, 3.24, 15.84], [0.68, 1.52, 16.16], [-8.33, 11.43, 16.16], [1.63, 5.05, 17.5], [-9.27, 7.91, 17.5], [-8.52, 6.48, 17.5], [0.43, 3.95, 17.5], [-8.08, 9.01, 17.5], [-8.33, 11.43, 18.85], [0.68, 1.52, 18.85], [-0.73, 3.24, 19.16], [-6.17, 6.48, 20.15], [-0.05, 4.76, 20.47], [-7.59, 8.19, 20.47], [-8.51, 8.29, 21.81], [0.87, 4.67, 21.81], [1.62, 3.24, 21.81], [-9.71, 7.19, 21.81], [2.07, 5.77, 21.81], [-7.58, 8.19, 23.14], [-0.07, 4.76, 23.14], [-6.17, 6.48, 23.49], [-6.9, 9.72, 24.43], [0.67, 1.43, 24.86], [-8.31, 11.46, 24.81], [1.66, 5.06, 26.17], [-9.29, 7.88, 26.21], [0.88, 6.47, 26.27], [0.42, 4.0, 26.04], [-8.06, 8.94, 26.02], [-8.36, 11.29, 27.53], [0.73, 1.72, 27.56], [-6.94, 9.73, 27.6], [-5.44, 3.24, 7.5], [-0.76, 8.28, 7.39], [-2.18, 4.68, 7.39], [-3.03, 5.08, 8.74], [0.09, 7.88, 8.74], [0.88, 6.48, 8.49], [-4.26, 4.04, 9.02], [-1.92, 2.44, 9.02], [-2.1, 5.06, 10.1], [-0.84, 7.9, 10.1], [-2.2, 9.72, 10.59], [-0.0, 0.0, 11.51], [-4.77, 4.77, 11.86], [-1.4, 1.71, 11.86], [-2.34, 1.81, 13.19], [-3.83, 4.67, 13.19], [-3.09, 3.24, 13.19], [-0.3, 7.19, 13.19], [-2.64, 5.77, 13.19], [-1.42, 1.72, 14.54], [-4.75, 4.76, 14.54], [0.0, 0.0, 14.85], [-2.2, 9.72, 15.84], [-0.78, 8.0, 16.16], [-2.15, 4.96, 16.16], [-3.08, 5.05, 17.5], [0.14, 7.91, 17.5], [0.88, 6.48, 17.5], [-4.27, 3.95, 17.5], [-1.9, 2.53, 17.5], [-2.15, 4.96, 18.85], [-0.78, 8.0, 18.85], [-2.2, 9.72, 19.16], [0.0, 0.0, 20.15], [-4.75, 4.76, 20.47], [-1.42, 1.72, 20.47], [-2.34, 1.81, 21.81], [-3.83, 4.67, 21.81], [-3.09, 3.24, 21.81], [-0.3, 7.19, 21.81], [-2.64, 5.77, 21.81], [-1.4, 1.71, 23.14], [-4.77, 4.77, 23.14], [-7.64, 12.95, 23.48], [-0.74, 3.24, 24.43], [-0.8, 7.97, 24.82], [-2.13, 5.05, 24.87], [-3.06, 5.07, 26.22], [0.11, 7.89, 26.18], [-3.85, 6.48, 26.43], [-4.28, 4.01, 26.03], [-1.89, 2.47, 26.03], [-2.22, 4.75, 27.58], [-0.74, 8.14, 27.54], [-0.74, 3.24, 27.6], [-5.99, 3.91, 40.61], [-4.38, 7.18, 40.04], [-4.52, 9.7, 38.68], [-2.6, 5.58, 38.5], [-2.74, 8.1, 37.18], [-7.89, 4.9, 36.57], [-4.5, 7.58, 33.85], [-6.11, 4.29, 33.24], [-2.72, 8.23, 31.92], [-4.36, 5.92, 31.72], [-4.54, 9.83, 30.48], [-2.68, 6.64, 29.73], [-6.28, 10.39, 40.61], [-7.91, 7.18, 40.04], [-8.05, 9.7, 38.68], [-6.13, 5.58, 38.5], [-6.27, 8.1, 37.18], [-8.18, 11.38, 36.57], [-8.06, 7.58, 33.88], [-6.43, 10.78, 33.25], [-6.3, 8.22, 31.95], [-7.93, 5.89, 31.77], [-7.95, 9.83, 30.36], [-6.17, 6.56, 29.84], [1.07, 3.91, 40.61], [-0.56, 0.7, 40.04], [-0.7, 3.22, 38.68], [-6.42, 12.06, 38.5], [-9.79, 8.1, 37.18], [-0.83, 4.9, 36.57], [-0.71, 1.18, 33.64], [0.96, 4.31, 33.11], [-9.65, 8.22, 31.79], [2.79, 5.9, 31.65], [-0.74, 3.3, 30.43], [-9.6, 6.51, 29.71], [-2.46, 3.91, 40.61], [-0.85, 7.18, 40.04], [-4.22, 3.22, 38.68], [0.93, 5.58, 38.5], [-2.44, 1.62, 37.18], [-4.36, 4.9, 36.57], [-0.98, 7.48, 33.82], [-2.65, 4.25, 33.21], [-2.64, 1.73, 31.78], [-0.99, 5.87, 31.65], [-4.33, 3.41, 30.36], [0.89, 6.49, 29.76]], "relaxed_positions_A": [[-6.91, 9.72, 7.5], [-5.46, 8.28, 7.39], [-6.89, 4.68, 7.39], [-7.73, 5.08, 8.74], [-4.62, 7.88, 8.74], [-3.82, 6.48, 8.49], [-5.73, 10.52, 9.02], [-3.38, 8.92, 9.02], [-6.81, 5.06, 10.1], [-5.54, 7.9, 10.1], [-6.91, 9.72, 10.59], [-1.47, 6.48, 11.51], [-6.24, 11.24, 11.86], [-2.87, 8.19, 11.86], [-3.81, 8.29, 13.19], [-5.3, 11.15, 13.19], [-4.55, 9.72, 13.19], [-5.0, 7.19, 13.19], [-7.34, 5.77, 13.19], [-2.89, 8.19, 14.54], [-6.22, 11.24, 14.54], [-1.47, 6.48, 14.85], [-6.91, 9.72, 15.84], [-5.49, 8.0, 16.16], [-6.86, 4.96, 16.16], [-7.78, 5.05, 17.5], [-4.57, 7.91, 17.5], [-3.82, 6.48, 17.5], [-5.74, 10.43, 17.5], [-3.37, 9.01, 17.5], [-6.86, 4.96, 18.85], [-5.49, 8.0, 18.85], [-6.91, 9.72, 19.16], [-1.47, 6.48, 20.15], [-6.22, 11.24, 20.47], [-2.89, 8.19, 20.47], [-3.81, 8.29, 21.81], [-5.3, 11.15, 21.81], [-4.55, 9.72, 21.81], [-5.0, 7.19, 21.81], [-7.34, 5.77, 21.81], [-2.89, 8.19, 23.15], [-6.22, 11.24, 23.15], [-1.47, 6.49, 23.48], [-2.22, 9.72, 24.43], [-5.51, 7.95, 24.86], [-6.84, 5.02, 24.86], [-7.72, 5.06, 26.24], [-4.61, 7.9, 26.23], [-8.48, 6.48, 26.43], [-5.74, 10.5, 26.06], [-3.35, 8.94, 26.06], [-6.86, 4.75, 27.59], [-5.47, 8.23, 27.59], [-5.38, 3.23, 27.61], [-0.74, 3.24, 7.5], [0.71, 1.8, 7.39], [-8.36, 11.16, 7.39], [1.68, 5.08, 8.74], [-9.32, 7.88, 8.74], [-8.52, 6.48, 8.49], [0.44, 4.04, 9.02], [-8.09, 8.92, 9.02], [-8.28, 11.54, 10.1], [0.63, 1.42, 10.1], [-0.74, 3.24, 10.59], [-6.17, 6.48, 11.51], [-0.07, 4.77, 11.86], [-7.58, 8.19, 11.86], [-8.51, 8.29, 13.19], [0.87, 4.67, 13.19], [1.62, 3.24, 13.19], [-9.71, 7.19, 13.19], [2.07, 5.77, 13.19], [-7.59, 8.19, 14.54], [-0.05, 4.76, 14.54], [-6.17, 6.48, 14.85], [-0.73, 3.24, 15.84], [0.68, 1.52, 16.16], [-8.33, 11.43, 16.16], [1.63, 5.05, 17.5], [-9.27, 7.91, 17.5], [-8.52, 6.48, 17.5], [0.43, 3.95, 17.5], [-8.08, 9.01, 17.5], [-8.33, 11.43, 18.85], [0.68, 1.52, 18.85], [-0.73, 3.24, 19.16], [-6.17, 6.48, 20.15], [-0.05, 4.76, 20.47], [-7.59, 8.19, 20.47], [-8.51, 8.29, 21.81], [0.87, 4.67, 21.81], [1.62, 3.24, 21.81], [-9.71, 7.19, 21.81], [2.07, 5.77, 21.81], [-7.58, 8.19, 23.15], [-0.06, 4.77, 23.15], [-6.17, 6.48, 23.49], [-6.89, 9.72, 24.43], [0.67, 1.43, 24.86], [-8.32, 11.45, 24.81], [1.65, 5.06, 26.17], [-9.29, 7.87, 26.22], [0.87, 6.47, 26.24], [0.42, 3.99, 26.03], [-8.07, 8.95, 26.04], [-8.38, 11.31, 27.54], [0.72, 1.71, 27.57], [-6.95, 9.75, 27.61], [-5.44, 3.24, 7.5], [-0.76, 8.28, 7.39], [-2.18, 4.68, 7.39], [-3.03, 5.08, 8.74], [0.09, 7.88, 8.74], [0.88, 6.48, 8.49], [-4.26, 4.04, 9.02], [-1.92, 2.44, 9.02], [-2.1, 5.06, 10.1], [-0.84, 7.9, 10.1], [-2.2, 9.72, 10.59], [-0.0, 0.0, 11.51], [-4.77, 4.77, 11.86], [-1.4, 1.71, 11.86], [-2.34, 1.81, 13.19], [-3.83, 4.67, 13.19], [-3.09, 3.24, 13.19], [-0.3, 7.19, 13.19], [-2.64, 5.77, 13.19], [-1.42, 1.72, 14.54], [-4.75, 4.76, 14.54], [0.0, 0.0, 14.85], [-2.2, 9.72, 15.84], [-0.78, 8.0, 16.16], [-2.15, 4.96, 16.16], [-3.08, 5.05, 17.5], [0.14, 7.91, 17.5], [0.88, 6.48, 17.5], [-4.27, 3.95, 17.5], [-1.9, 2.53, 17.5], [-2.15, 4.96, 18.85], [-0.78, 8.0, 18.85], [-2.2, 9.72, 19.16], [0.0, 0.0, 20.15], [-4.75, 4.76, 20.47], [-1.42, 1.72, 20.47], [-2.34, 1.81, 21.81], [-3.83, 4.67, 21.81], [-3.09, 3.24, 21.81], [-0.3, 7.19, 21.81], [-2.64, 5.77, 21.81], [-1.41, 1.71, 23.15], [-4.76, 4.77, 23.15], [-7.64, 12.95, 23.48], [-0.74, 3.24, 24.42], [-0.8, 7.98, 24.81], [-2.13, 5.05, 24.87], [-3.05, 5.08, 26.22], [0.1, 7.89, 26.17], [-3.86, 6.48, 26.42], [-4.27, 4.0, 26.03], [-1.89, 2.47, 26.03], [-2.22, 4.76, 27.59], [-0.74, 8.13, 27.54], [-0.74, 3.24, 27.59], [-5.98, 3.88, 40.72], [-4.37, 7.15, 40.14], [-4.51, 9.67, 38.79], [-2.59, 5.55, 38.61], [-2.73, 8.07, 37.29], [-7.88, 4.87, 36.68], [-4.52, 7.61, 33.92], [-6.13, 4.33, 33.3], [-2.8, 8.27, 31.96], [-4.41, 5.95, 31.76], [-4.58, 9.9, 30.45], [-2.68, 6.64, 29.78], [-6.27, 10.36, 40.72], [-7.9, 7.15, 40.14], [-8.04, 9.67, 38.79], [-6.12, 5.55, 38.61], [-6.26, 8.07, 37.29], [-8.17, 11.35, 36.68], [-8.07, 7.65, 33.88], [-6.43, 10.83, 33.28], [-6.26, 8.26, 31.99], [-7.91, 5.92, 31.8], [-7.98, 9.86, 30.38], [-6.18, 6.59, 29.83], [1.08, 3.88, 40.72], [-0.55, 0.67, 40.14], [-0.69, 3.19, 38.79], [-6.41, 12.03, 38.61], [-9.78, 8.07, 37.29], [-0.82, 4.87, 36.68], [-0.72, 1.18, 33.71], [0.97, 4.33, 33.18], [-9.71, 8.26, 31.84], [2.71, 5.94, 31.66], [-0.73, 3.39, 30.43], [-9.62, 6.53, 29.75], [-2.45, 3.88, 40.72], [-0.84, 7.15, 40.14], [-4.22, 3.19, 38.79], [0.94, 5.55, 38.61], [-2.44, 1.59, 37.29], [-4.35, 4.87, 36.68], [-1.0, 7.58, 33.83], [-2.61, 4.31, 33.21], [-2.59, 1.78, 31.82], [-0.88, 5.93, 31.67], [-4.37, 3.46, 30.4], [0.9, 6.58, 29.72]], "largest_force_eV_per_A": 0.073}, "notes_on_the_results": {"warnings": ["MoTe₂ has few states at its Fermi level, which its faces, strain or doping can therefore move, and it's calculated without spin–orbit coupling."]}, "run_times": ["structure search with the learned potential PET-MAD and D3 (213 atoms): 932 s on 16 vCPUs (AMD EPYC).", "r²SCAN+rVV10 potentials and edges of a bulk crystal in our DFT code (11 atoms): 7 s on 16 vCPUs (AMD EPYC).", "HSE06 band edges of a bulk crystal in our DFT code (11 atoms): 8 s on 16 vCPUs (AMD EPYC).", "r²SCAN+rVV10 relaxation of a slab in our DFT code, 5 runs (48 to 213 atoms): 80 to 1,071 s each on 16 vCPUs (AMD EPYC).", "r²SCAN+rVV10 single point of a slab in our DFT code, 3 runs (165 to 213 atoms): 191 to 497 s each on 60 vCPUs (AMD EPYC).", "r²SCAN+rVV10 single point of a slab in our DFT code, 2 runs (48 atoms): 82 to 174 s each on 16 vCPUs (AMD EPYC, Intel Xeon)."]}